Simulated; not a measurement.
{"material": "Fm-3m ErAs(100) on P4₂/mnm TiO₂(100)", "family": "metals on semiconductors and insulators", "design": {"substrate": "TiO2", "film": "ErAs", "fit": 1}, "method": "One abrupt interface between two stoichiometric slabs in vacuum, at 0 K, with the film strained to the substrate. Indices are on the axes of each space group's standard setting. Each crystal was relaxed beforehand in r²SCAN+rVV10 in VASP. The learned potential PET-MAD ranked its faces and endings, and with D3 chose the arrangement, and but for magnetic metals and some other magnets set the film's thinning and inner displacements and each slab's far face, which DFT holds as they are. r²SCAN+rVV10 in our DFT code (PAW, 480 eV, dipole correction) relaxed up to 6 Å on each side of the interface, and the same atoms of each slab alone, for up to three pairs of endings. The values are those of the pair with the highest work of separation less the cost of its two cuts, which is the potential's less what the bare slabs gain in DFT. Band edges are those of the unstrained bulk crystals in HSE06, plus any spin–orbit shift from r²SCAN in VASP, lined up by the atoms' potentials in each slab's middle, and followed to the interface along any field there.", "check_against_measurements": {"summary": "The barriers were compared with published measurements on 249 pairs, whatever face was measured and with a pair's two barriers related by its measured gap, and were 0.45 eV off for electrons and 0.53 for holes (root mean square), with the largest misses on wide gaps. Their differences between two substrates under one metal beat predicting none, though for electrons only narrowly without the gaps of over 5 eV, but those between two metals on one substrate didn't: they were 0.44 eV off against 0.38, though 70% of those measured at 0.2 eV or more had the right sign. The works were compared with those of 62 pairs, mostly from liquid drops on ceramics or glass and then raised by 28% (the median by which the solid metals' calculated surface energies exceed their liquids' measured surface tensions), and were 0.76 J/m² too high on average, most of all on nitrides, SiC and diamond, and their differences were worse than predicting none (1.04 against 0.54 J/m²). The dipole is unchecked. Where two metals' barriers were calculated to differ by 0.65 eV or more, the measured difference was typically a third of that, so a ranking of metals is the calculation's, and may not hold in real contacts. The 25 electron barriers that were calculated at 0.6 eV or less, with 1.5 eV or more for holes, were 0.5 eV too low on average. About a fifth of the library was added after this comparison: most of its magnets, ordered alloys and semimetals, every crystal of over 24 atoms, and those with Pr, Nd or a noble gas. Eleven electron barriers with those metals, seven of them Cr's, were then 0.77 eV off, or 0.43 without Cr on BN, which was 2.2 eV too low. Three more were stopped unfinished.", "properties": {"electron barrier": {"bar": "missed, with an error in a change of substrate of 0.63 eV, against a bar of 0.40 and 1.31 for predicting no change", "least_change_taken_as_resolved": "0.65 eV"}, "hole barrier": {"bar": "missed, with an error in a change of substrate of 0.80 eV, against a bar of 0.40 and 1.71 for predicting no change", "least_change_taken_as_resolved": "0.8 eV"}}, "failed": {"a barrier's change between two metals on one substrate": "an error of 0.44 eV, against a bar of 0.40 and 0.38 for predicting no change", "work of separation": "an error in a change of 1.04 J/m², against a bar of 0.45 and 0.54 for predicting no change"}}, "known_limit": "Against measurements of liquid metals on crystals with a gap, this method's works of separation did worse than predicting no change. They are those of ideal, clean faces, and can be many times the measured ones, above all on diamond, SiC and nitrides. Where our DFT code holds a lanthanide's 4f shell in the core, it uses pslibrary's PAW files with an added f projector. That projector was set by agreement with VASP, so a repeat in VASP isn't wholly independent.", "warnings": ["The 4f electrons of Er are held in the core, as for a trivalent atom, by pslibrary's PAW files with an added f projector that was set by agreement with VASP.", "Nothing tests how far the two crystals would react in time, or whether this interface could be grown. Other faces, endings or oxygen contents can give very different values."], "caution": "Some of these results are doubtful; see the notes after them.", "substrate": {"formula": "TiO2", "space_group": "P4_2/mnm", "lattice_lengths_A": [4.587, 4.587, 2.957], "face": "(100)", "cells_in_the_ending": 1, "outer_planes_before_relaxing": "O, Ti at 0.9 Å, O at 1.8 Å, O at 2.3 Å", "on_the_relaxed_bare_face": "each element's outermost atom lies at a depth of 0.0 Å for O and 1.0 Å for Ti", "hse06_gap_eV": 3.37, "r2scan_rvv10_gap_without_spin_orbit_coupling_eV": 2.21, "spin_orbit_coupling_included": false, "bare_ionisation_energy_eV": 8.38, "bare_electron_affinity_eV": 5.0}, "film": {"formula": "ErAs", "space_group": "Fm-3m", "lattice_lengths_A": [5.739, 5.739, 5.739], "face": "(100)", "cells_in_the_ending": 1, "outer_planes_before_relaxing": "ErAs, ErAs at 2.9 Å", "on_the_relaxed_bare_face": "each element's outermost atom lies at a depth of 0.0 Å for As and 0.2 Å for Er", "note": "The lattice lengths are the unstrained crystal's, and the bare levels the strained film's.", "bare_work_function_eV": 4.09}, "fit": "5 cells of ErAs(100) on 6 of TiO₂(100), with [031] along [001], in 81.4 Å² and 194 atoms; the film is strained by +1.1% and −2.2% in the plane and +0.4% along its normal", "values": {"electron_barrier_eV": 0.47, "hole_barrier_eV": 2.91, "work_of_separation_J_per_m2": 0.67, "shortest_distance_across_A": 2.26, "interface_dipole_eV": -1.38}, "standard_errors": {"electron_barrier_eV": 0.2, "hole_barrier_eV": 0.2, "interface_dipole_eV": 0.2}, "definitions": {"electron_barrier_eV": "The substrate's conduction edge less the Fermi level.", "hole_barrier_eV": "The Fermi level less the substrate's valence edge.", "work_of_separation_J_per_m2": "The energy to part the interface into two relaxed slabs, with the film still strained.", "shortest_distance_across_A": "The shortest distance between an atom of the substrate and one of the film.", "interface_dipole_eV": "How far joining raises the film's levels against the substrate's, from where a common vacuum level puts them.", "standard_errors": "Rough allowances for tied endings, a field in a slab, charge in r²SCAN's bands or a semimetal's gap on the k-mesh. They aren't statistical, and leave out the method's own error."}, "search": ["the learned potential PET-MAD, with D3's dispersion, relaxed 32 placings, and has a work of separation of 0.90 J/m² for this one", "TiO₂ ends, before relaxing and in one cell of its face, in O, Ti at 0.9 Å, O at 1.8 Å, O at 2.3 Å", "ErAs ends, before relaxing and in one cell of its face, in ErAs, ErAs at 2.9 Å", "the potential has no spin, and was given Y in place of Er"], "other_endings": [], "bonding": "shortest distance across 2.26 Å (Er–O, the film's atom first); contacts within 1.17 times their covalent radii and 0.7 Å of both atoms' shortest: Er–O 6.1 per nm² at 2.26–2.48 Å, Er–Ti 1.2 per nm² at 4.05 Å", "structure": {"cell_A": [[8.872, 0.0, 0.0], [0.0, 9.175, 0.0], [0.0, 0.0, 46.08]], "symbols": "O Ti O O Ti O O Ti O O Ti O O Ti O O Ti O O Ti O O Ti O O Ti O O Ti O O Ti O O Ti O O Ti O O Ti O O Ti O O Ti O O Ti O O Ti O O Ti O O Ti O O Ti O O Ti O O Ti O O Ti O O Ti O O Ti O O Ti O O Ti O O Ti O O Ti O O Ti O O Ti O O Ti O O Ti O O Ti O O Ti O O Ti O O Ti O O Ti O O Ti O O Ti O O Ti O O Ti O O Ti O O Ti O O Ti O O Ti O O Ti O Er As Er As Er As Er As Er As Er As Er As Er As Er As Er As Er As Er As Er As Er As Er As Er As Er As Er As Er As Er As Er As Er As Er As Er As Er As", "substrate_atoms": 144, "positions_from_the_learned_potential_A": [[8.87, 1.71, 6.98], [1.48, 2.21, 7.95], [0.0, 3.41, 8.74], [1.48, 1.0, 9.32], [8.86, 9.14, 10.2], [1.48, 3.74, 11.09], [0.0, 1.45, 11.61], [1.48, 2.29, 12.51], [0.0, 3.19, 13.41], [1.48, 0.9, 13.91], [0.0, 0.0, 14.8], [1.48, 3.69, 15.7], [0.0, 1.4, 16.2], [1.48, 2.29, 17.1], [0.0, 3.19, 18.0], [1.48, 0.9, 18.49], [0.0, 0.0, 19.39], [1.48, 3.74, 20.34], [8.85, 1.43, 20.85], [1.48, 2.3, 21.65], [0.01, 3.31, 22.55], [1.43, 1.14, 23.16], [0.03, 9.13, 24.04], [1.42, 3.94, 25.01], [8.87, 6.3, 6.98], [1.48, 6.8, 7.95], [0.0, 8.0, 8.74], [1.48, 5.59, 9.32], [8.86, 4.55, 10.2], [1.48, 8.33, 11.09], [0.0, 6.04, 11.61], [1.48, 6.88, 12.51], [0.0, 7.78, 13.41], [1.48, 5.49, 13.91], [0.0, 4.59, 14.8], [1.48, 8.28, 15.7], [0.0, 5.98, 16.2], [1.48, 6.88, 17.1], [0.0, 7.78, 18.0], [1.48, 5.49, 18.49], [0.0, 4.59, 19.39], [1.47, 8.32, 20.34], [8.85, 6.02, 20.89], [1.47, 6.88, 21.68], [0.04, 7.9, 22.67], [1.51, 5.67, 23.21], [8.82, 4.45, 23.94], [1.62, 8.71, 24.98], [2.96, 1.71, 6.98], [4.43, 2.21, 7.95], [2.96, 3.41, 8.74], [4.44, 1.0, 9.32], [2.95, 9.14, 10.2], [4.44, 3.74, 11.09], [2.96, 1.45, 11.61], [4.44, 2.29, 12.51], [2.96, 3.19, 13.41], [4.44, 0.9, 13.91], [2.96, 0.0, 14.8], [4.44, 3.69, 15.7], [2.96, 1.4, 16.2], [4.44, 2.29, 17.1], [2.96, 3.19, 18.0], [4.44, 0.9, 18.49], [2.96, 0.0, 19.39], [4.43, 3.76, 20.34], [2.96, 1.44, 20.85], [4.46, 2.32, 21.68], [2.97, 3.28, 22.7], [4.52, 1.09, 23.12], [2.97, 0.07, 23.7], [4.49, 4.59, 25.13], [2.96, 6.3, 6.98], [4.43, 6.8, 7.95], [2.96, 8.0, 8.74], [4.44, 5.59, 9.32], [2.95, 4.55, 10.2], [4.44, 8.33, 11.09], [2.96, 6.04, 11.61], [4.44, 6.88, 12.51], [2.96, 7.78, 13.41], [4.44, 5.49, 13.91], [2.96, 4.59, 14.8], [4.44, 8.28, 15.7], [2.96, 5.98, 16.2], [4.44, 6.88, 17.1], [2.96, 7.78, 18.0], [4.44, 5.49, 18.49], [2.96, 4.59, 19.39], [4.44, 8.33, 20.32], [2.92, 6.04, 20.78], [4.44, 6.82, 21.62], [2.98, 7.87, 22.55], [4.38, 5.59, 22.98], [2.92, 4.61, 23.94], [4.29, 8.79, 24.99], [5.91, 1.71, 6.98], [7.39, 2.21, 7.95], [5.92, 3.41, 8.74], [7.39, 1.0, 9.32], [5.91, 9.14, 10.2], [7.39, 3.74, 11.09], [5.92, 1.45, 11.61], [7.39, 2.29, 12.51], [5.91, 3.19, 13.41], [7.39, 0.9, 13.91], [5.91, 0.0, 14.8], [7.39, 3.69, 15.7], [5.91, 1.4, 16.2], [7.39, 2.29, 17.1], [5.91, 3.19, 18.0], [7.39, 0.9, 18.49], [5.91, 0.0, 19.39], [7.39, 3.72, 20.33], [5.93, 1.45, 20.83], [7.38, 2.27, 21.72], [5.88, 3.31, 22.58], [7.37, 1.06, 23.3], [5.92, 9.05, 24.01], [7.36, 3.68, 24.74], [5.91, 6.3, 6.98], [7.39, 6.8, 7.95], [5.92, 8.0, 8.74], [7.39, 5.59, 9.32], [5.91, 4.55, 10.2], [7.39, 8.33, 11.09], [5.92, 6.04, 11.61], [7.39, 6.88, 12.51], [5.91, 7.78, 13.41], [7.39, 5.49, 13.91], [5.91, 4.59, 14.8], [7.39, 8.28, 15.7], [5.91, 5.98, 16.2], [7.39, 6.88, 17.1], [5.91, 7.78, 18.0], [7.39, 5.49, 18.49], [5.91, 4.59, 19.39], [7.4, 8.33, 20.38], [5.98, 6.04, 20.84], [7.41, 6.94, 21.71], [5.87, 7.85, 22.68], [7.39, 5.72, 23.33], [5.96, 4.58, 23.91], [7.46, 8.38, 24.99], [2.87, 0.0, 38.95], [1.98, 6.42, 39.1], [1.98, 6.42, 36.14], [2.87, 9.17, 36.11], [2.87, 9.17, 33.22], [1.98, 6.42, 33.22], [1.98, 6.43, 30.23], [2.86, 9.16, 30.31], [2.89, 9.04, 26.99], [1.96, 6.39, 27.37], [4.64, 5.51, 38.95], [3.76, 2.75, 39.1], [3.76, 2.75, 36.14], [4.64, 5.5, 36.11], [4.64, 5.5, 33.22], [3.76, 2.75, 33.22], [3.73, 2.73, 30.27], [4.63, 5.47, 30.32], [4.62, 5.41, 27.3], [3.74, 2.6, 27.44], [8.19, 7.34, 38.95], [7.31, 4.59, 39.1], [7.31, 4.59, 36.14], [8.19, 7.34, 36.11], [8.19, 7.34, 33.22], [7.31, 4.59, 33.22], [7.32, 4.62, 30.29], [8.2, 7.36, 30.3], [8.14, 7.46, 27.2], [7.33, 4.7, 27.48], [1.09, 3.67, 38.95], [0.21, 0.92, 39.1], [0.21, 0.92, 36.14], [1.09, 3.67, 36.11], [1.1, 3.67, 33.22], [0.21, 0.92, 33.22], [0.24, 0.91, 30.24], [1.09, 3.67, 30.32], [1.12, 3.67, 27.26], [0.2, 0.99, 27.38], [6.42, 1.84, 38.95], [5.53, 8.26, 39.1], [5.53, 8.26, 36.14], [6.42, 1.83, 36.11], [6.42, 1.83, 33.22], [5.53, 8.26, 33.22], [5.52, 8.24, 30.33], [6.43, 1.85, 30.35], [6.42, 1.87, 27.52], [5.53, 8.23, 27.59]], "relaxed_positions_A": [[8.87, 1.71, 6.98], [1.48, 2.21, 7.95], [0.0, 3.41, 8.74], [1.48, 1.0, 9.32], [8.86, 9.14, 10.2], [1.48, 3.74, 11.09], [0.0, 1.45, 11.61], [1.48, 2.29, 12.51], [0.0, 3.19, 13.41], [1.48, 0.9, 13.91], [0.0, 0.0, 14.8], [1.48, 3.69, 15.7], [0.0, 1.4, 16.2], [1.48, 2.29, 17.1], [0.0, 3.19, 18.0], [1.48, 0.9, 18.49], [0.0, 0.0, 19.39], [1.49, 3.72, 20.31], [8.85, 1.41, 20.84], [1.47, 2.29, 21.66], [0.01, 3.31, 22.54], [1.44, 1.1, 23.14], [0.04, 9.13, 24.09], [1.41, 3.9, 25.0], [8.87, 6.3, 6.98], [1.48, 6.8, 7.95], [0.0, 8.0, 8.74], [1.48, 5.59, 9.32], [8.86, 4.55, 10.2], [1.48, 8.33, 11.09], [0.0, 6.04, 11.61], [1.48, 6.88, 12.51], [0.0, 7.78, 13.41], [1.48, 5.49, 13.91], [0.0, 4.59, 14.8], [1.48, 8.28, 15.7], [0.0, 5.98, 16.2], [1.48, 6.88, 17.1], [0.0, 7.78, 18.0], [1.48, 5.49, 18.49], [0.0, 4.59, 19.39], [1.47, 8.31, 20.31], [8.85, 5.99, 20.88], [1.46, 6.88, 21.7], [0.05, 7.89, 22.66], [1.52, 5.64, 23.21], [8.8, 4.44, 23.95], [1.66, 8.7, 24.97], [2.96, 1.71, 6.98], [4.43, 2.21, 7.95], [2.96, 3.41, 8.74], [4.44, 1.0, 9.32], [2.95, 9.14, 10.2], [4.44, 3.74, 11.09], [2.96, 1.45, 11.61], [4.44, 2.29, 12.51], [2.96, 3.19, 13.41], [4.44, 0.9, 13.91], [2.96, 0.0, 14.8], [4.44, 3.69, 15.7], [2.96, 1.4, 16.2], [4.44, 2.29, 17.1], [2.96, 3.19, 18.0], [4.44, 0.9, 18.49], [2.96, 0.0, 19.39], [4.43, 3.73, 20.31], [2.96, 1.42, 20.84], [4.45, 2.32, 21.69], [2.98, 3.27, 22.71], [4.54, 1.06, 23.11], [2.98, 0.05, 23.69], [4.5, 4.63, 25.13], [2.96, 6.3, 6.98], [4.43, 6.8, 7.95], [2.96, 8.0, 8.74], [4.44, 5.59, 9.32], [2.95, 4.55, 10.2], [4.44, 8.33, 11.09], [2.96, 6.04, 11.61], [4.44, 6.88, 12.51], [2.96, 7.78, 13.41], [4.44, 5.49, 13.91], [2.96, 4.59, 14.8], [4.44, 8.28, 15.7], [2.96, 5.98, 16.2], [4.44, 6.88, 17.1], [2.96, 7.78, 18.0], [4.44, 5.49, 18.49], [2.96, 4.59, 19.39], [4.45, 8.31, 20.28], [2.91, 6.03, 20.77], [4.44, 6.8, 21.61], [2.98, 7.85, 22.53], [4.37, 5.55, 22.96], [2.91, 4.61, 23.96], [4.3, 8.73, 24.96], [5.91, 1.71, 6.98], [7.39, 2.21, 7.95], [5.92, 3.41, 8.74], [7.39, 1.0, 9.32], [5.91, 9.14, 10.2], [7.39, 3.74, 11.09], [5.92, 1.45, 11.61], [7.39, 2.29, 12.51], [5.91, 3.19, 13.41], [7.39, 0.9, 13.91], [5.91, 0.0, 14.8], [7.39, 3.69, 15.7], [5.91, 1.4, 16.2], [7.39, 2.29, 17.1], [5.91, 3.19, 18.0], [7.39, 0.9, 18.49], [5.91, 0.0, 19.39], [7.39, 3.7, 20.3], [5.93, 1.42, 20.83], [7.38, 2.25, 21.73], [5.88, 3.31, 22.56], [7.38, 1.03, 23.3], [5.93, 9.03, 24.02], [7.33, 3.66, 24.7], [5.91, 6.3, 6.98], [7.39, 6.8, 7.95], [5.92, 8.0, 8.74], [7.39, 5.59, 9.32], [5.91, 4.55, 10.2], [7.39, 8.33, 11.09], [5.92, 6.04, 11.61], [7.39, 6.88, 12.51], [5.91, 7.78, 13.41], [7.39, 5.49, 13.91], [5.91, 4.59, 14.8], [7.39, 8.28, 15.7], [5.91, 5.98, 16.2], [7.39, 6.88, 17.1], [5.91, 7.78, 18.0], [7.39, 5.49, 18.49], [5.91, 4.59, 19.39], [7.4, 8.31, 20.34], [5.98, 6.02, 20.82], [7.42, 6.94, 21.72], [5.88, 7.83, 22.66], [7.39, 5.7, 23.3], [5.95, 4.59, 23.9], [7.48, 8.28, 24.94], [2.86, -0.0, 38.78], [1.97, 6.42, 38.93], [1.97, 6.42, 35.98], [2.86, 9.17, 35.94], [2.86, 9.17, 33.05], [1.97, 6.42, 33.05], [1.97, 6.42, 30.12], [2.85, 9.15, 30.15], [2.87, 9.03, 26.97], [1.96, 6.38, 27.25], [4.63, 5.5, 38.78], [3.75, 2.75, 38.93], [3.75, 2.75, 35.98], [4.63, 5.5, 35.94], [4.63, 5.5, 33.05], [3.75, 2.75, 33.05], [3.72, 2.72, 30.16], [4.63, 5.48, 30.2], [4.62, 5.42, 27.26], [3.75, 2.6, 27.32], [8.18, 7.34, 38.78], [7.3, 4.58, 38.93], [7.29, 4.58, 35.98], [8.18, 7.34, 35.94], [8.18, 7.33, 33.05], [7.3, 4.58, 33.05], [7.31, 4.62, 30.2], [8.19, 7.36, 30.17], [8.11, 7.44, 27.18], [7.33, 4.69, 27.38], [1.08, 3.67, 38.78], [0.2, 0.91, 38.93], [0.2, 0.91, 35.98], [1.08, 3.67, 35.94], [1.08, 3.66, 33.05], [0.2, 0.91, 33.05], [0.23, 0.91, 30.14], [1.09, 3.66, 30.19], [1.13, 3.66, 27.23], [0.17, 0.98, 27.23], [6.41, 1.83, 38.78], [5.52, 8.25, 38.93], [5.52, 8.25, 35.98], [6.41, 1.83, 35.94], [6.41, 1.83, 33.05], [5.52, 8.25, 33.05], [5.51, 8.23, 30.23], [6.42, 1.84, 30.24], [6.42, 1.88, 27.49], [5.53, 8.26, 27.49]], "largest_force_eV_per_A": 0.066}, "notes_on_the_results": {"warnings": ["The Fermi level has reached r²SCAN's own conduction band, whose carriers hold it back, so the barriers are less sure. The edges are read just behind the relaxed atoms.", "ErAs has few states at its Fermi level, which its faces, strain or doping can therefore move, and it's calculated without spin–orbit coupling."]}, "run_times": ["structure search with the learned potential PET-MAD and D3 (194 atoms): 261 s on 16 vCPUs (Intel Xeon).", "r²SCAN+rVV10 potentials and edges of a bulk crystal in our DFT code (6 atoms): 4 s on 16 vCPUs (AMD EPYC).", "HSE06 band edges of a bulk crystal in our DFT code (6 atoms): 6 s on 16 vCPUs (AMD EPYC).", "r²SCAN+rVV10 relaxation of a slab in our DFT code, 3 runs (50 to 194 atoms): 50 to 431 s each on 16 vCPUs (Intel Xeon).", "r²SCAN+rVV10 single point of a slab in our DFT code, 2 runs (144 to 194 atoms): 221 to 737 s each on 60 vCPUs (Intel Xeon).", "r²SCAN+rVV10 single point of a slab in our DFT code (50 atoms): 78 s on 16 vCPUs (Intel Xeon)."]}